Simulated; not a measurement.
{"material": "P-1 Nb₂Se₉(001) on F-43m TiCoSb(100)", "family": "junctions of semiconductors and insulators", "design": {"substrate": "TiCoSb", "film": "Nb2Se9", "fit": 1}, "method": "One abrupt interface between two stoichiometric slabs in vacuum, at 0 K, with the film strained to the substrate. Indices are on the axes of each space group's standard setting. Each crystal was relaxed beforehand in r²SCAN+rVV10 in VASP. The learned potential PET-MAD ranked its faces and endings, and with D3 chose the arrangement, and but for magnetic metals and some other magnets set the film's thinning and inner displacements and each slab's far face, which DFT holds as they are. r²SCAN+rVV10 in our DFT code (PAW, 480 eV, dipole correction) relaxed up to 6 Å on each side of the interface, and the same atoms of each slab alone, for up to three pairs of endings. The values are those of the pair with the highest work of separation less the cost of its two cuts, which is the potential's less what the bare slabs gain in DFT. Band edges are those of the unstrained bulk crystals in HSE06, plus any spin–orbit shift from r²SCAN in VASP, lined up by the atoms' potentials in each slab's middle, and followed to the interface along any field there.", "check_against_measurements": {"summary": "The valence offsets were compared with published measurements on 103 pairs, whatever face was measured, and the conduction offsets on 40, many of them derived from measured gaps. They were 0.91 and 0.93 eV off (root mean square). Half of the valence offsets were within 0.38 eV, but 19 missed by over 1 eV, and the worst by 3.9 eV. Sorted afterwards, those with a face that is said to be made neutral by a partly filled plane, or with a warning of a field, did no better than predicting no change, and those with a gap of over 6 eV were about 1.2 eV off. The work and the dipole are unchecked. About a fifth of the library was added after this comparison: most of its magnets, ordered alloys and semimetals, every crystal of over 24 atoms, and those with Pr, Nd or a noble gas.", "properties": {"valence offset": {"bar": "missed, with a mean error in a change of 0.92 eV, against a bar of 0.35 and 1.76 for predicting no change", "least_change_taken_as_resolved": "0.95 eV"}, "conduction offset": {"bar": "missed, with a mean error in a change of 0.70 eV, against a bar of 0.35 and 1.42 for predicting no change", "least_change_taken_as_resolved": "0.95 eV"}}}, "known_limit": "Our DFT code often warns that a k-mesh, which is shifted off Γ, lacks the crystal's symmetry. For 107 bulk crystals with that warning, the HSE06 gaps were within 0.1 eV of VASP's. Its effect on the slabs is untested.", "warnings": ["Nothing tests how far the two crystals would react in time, or whether this interface could be grown. Other faces, endings or oxygen contents can give very different values."], "caution": "Some of these results are doubtful; see the notes after them.", "substrate": {"formula": "TiCoSb", "space_group": "F-43m", "lattice_lengths_A": [5.84, 5.84, 5.84], "face": "(100)", "cells_in_the_ending": 2, "outer_planes_before_relaxing": "Co, Ti₂Sb₂ at 1.5 Å, Co₂ at 2.9 Å", "on_the_relaxed_bare_face": "each element's outermost atom lies at a depth of 0.0 Å for Co, 1.0 Å for Sb and 1.2 Å for Ti", "hse06_gap_eV": 1.4, "r2scan_rvv10_gap_without_spin_orbit_coupling_eV": 1.21, "spin_orbit_coupling_included": true, "bare_ionisation_energy_eV": 4.64, "bare_electron_affinity_eV": 3.24}, "film": {"formula": "Nb2Se9", "space_group": "P-1", "lattice_lengths_A": [8.204, 8.385, 8.469], "face": "(001)", "cells_in_the_ending": 1, "outer_planes_before_relaxing": "Se₂, NbSe₂ at 2.3 Å (the cut goes through a plane of Se₄, and leaves it partly filled, with Se₂)", "on_the_relaxed_bare_face": "each element's outermost atom lies at a depth of 0.0 Å for Se and 2.0 Å for Nb", "note": "The lattice lengths are the unstrained crystal's, and the bare levels the strained film's.", "hse06_gap_eV": 1.49, "r2scan_rvv10_gap_without_spin_orbit_coupling_eV": 0.92, "spin_orbit_coupling_included": true, "bare_ionisation_energy_eV": 6.0, "bare_electron_affinity_eV": 4.51}, "fit": "1 cell of Nb₂Se₉(001) on 4 of TiCoSb(100), with [010] along [01-1], in 68.2 Å² and 162 atoms; the film is strained by +1.9% and −2.6% in the plane and +0.3% along its normal", "values": {"valence_offset_eV": -0.22, "conduction_offset_eV": -0.13, "work_of_separation_J_per_m2": 2.39, "shortest_distance_across_A": 2.33, "interface_dipole_eV": 1.14, "alignment": "between types I and II, as the two conduction edges are nearly level"}, "standard_errors": {"valence_offset_eV": 0.07, "conduction_offset_eV": 0.07, "interface_dipole_eV": 0.07}, "definitions": {"valence_offset_eV": "The film's valence edge less the substrate's.", "conduction_offset_eV": "The film's conduction edge less the substrate's.", "work_of_separation_J_per_m2": "The energy to part the interface into two relaxed slabs, with the film still strained.", "shortest_distance_across_A": "The shortest distance between an atom of the substrate and one of the film.", "interface_dipole_eV": "How far joining raises the film's levels against the substrate's, from where a common vacuum level puts them.", "standard_errors": "Rough allowances for tied endings, a field in a slab, charge in r²SCAN's bands or a semimetal's gap on the k-mesh. They aren't statistical, and leave out the method's own error."}, "search": ["the learned potential PET-MAD, with D3's dispersion, relaxed 32 placings, and has a work of separation of 2.24 J/m² for this one", "TiCoSb(100) is made neutral by a partly filled outer plane, and ends, before relaxing and in 2 cells of its face, in Co, Ti₂Sb₂ at 1.5 Å, Co₂ at 2.9 Å", "Nb₂Se₉ ends, before relaxing and in one cell of its face, in Se₂, NbSe₂ at 2.3 Å (the cut goes through a plane of Se₄, and leaves it partly filled, with Se₂)"], "other_endings": [], "bonding": "shortest distance across 2.33 Å (Se–Co, the film's atom first); contacts within 1.17 times their covalent radii and 0.7 Å of both atoms' shortest: Se–Co 7.3 per nm² at 2.33–2.44 Å, Se–Ti 5.9 per nm² at 2.44–2.68 Å, Nb–Co 1.5 per nm² at 2.69 Å, Nb–Sb 1.5 per nm² at 2.99 Å", "structure": {"cell_A": [[0.0, 8.258, 0.0], [-8.258, 0.0, 0.0], [0.0, 0.0, 64.0]], "symbols": "Co Ti Sb Ti Sb Co Co Ti Sb Ti Sb Co Co Ti Sb Ti Sb Co Co Ti Sb Ti Sb Co Co Ti Sb Ti Sb Co Co Ti Sb Ti Sb Co Co Ti Sb Ti Sb Co Co Ti Sb Ti Sb Co Co Ti Sb Ti Sb Co Co Ti Sb Ti Sb Co Co Ti Sb Ti Sb Co Co Ti Sb Ti Sb Co Co Ti Sb Ti Sb Co Co Ti Sb Ti Sb Co Co Ti Sb Ti Sb Co Co Ti Sb Ti Sb Co Se Se Se Se Nb Se Se Se Nb Se Se Se Se Nb Se Se Se Se Se Nb Se Se Se Se Nb Se Se Se Se Se Nb Se Se Se Se Nb Se Se Se Se Se Nb Se Se Se Se Nb Se Se Se Se Se Nb Se Se Se Se Nb Se Se Se Nb Se Se Se Se", "substrate_atoms": 96, "positions_from_the_learned_potential_A": [[-8.26, 6.2, 7.09], [-1.87, 6.2, 8.38], [-0.0, 3.93, 8.13], [-2.26, 2.07, 8.38], [-0.0, 0.21, 8.13], [-2.07, 4.13, 9.72], [-6.19, 4.13, 9.72], [-8.26, 0.0, 11.13], [-2.07, 2.06, 11.2], [-8.26, 4.13, 11.13], [-2.06, 6.19, 11.2], [-8.26, 6.19, 12.62], [-8.26, 2.06, 12.62], [-2.06, 6.19, 14.08], [0.0, 4.13, 14.08], [-2.06, 2.06, 14.08], [0.0, 0.0, 14.08], [-2.06, 4.13, 15.54], [-6.19, 4.13, 15.54], [-0.0, 0.0, 17.0], [-2.06, 2.06, 17.0], [0.0, 4.13, 17.0], [-2.06, 6.19, 17.0], [0.0, 6.19, 18.46], [0.0, 2.06, 18.46], [-6.19, 2.06, 19.92], [0.0, 4.13, 19.92], [-2.06, 2.06, 19.92], [0.0, 0.0, 19.92], [-2.06, 4.13, 21.38], [-6.19, 4.13, 21.38], [-0.0, 0.0, 22.84], [-2.06, 2.06, 22.84], [0.0, 4.13, 22.84], [-6.19, 2.06, 22.84], [0.0, 6.19, 24.3], [0.0, 2.06, 24.3], [-6.2, 2.07, 25.76], [-0.0, 4.13, 25.77], [-6.19, 6.19, 25.73], [-0.0, 8.26, 25.75], [-2.07, 4.12, 27.21], [-6.17, 4.14, 27.2], [-0.01, 0.02, 28.68], [-2.11, 2.07, 28.73], [-8.25, 4.14, 28.75], [-6.16, 2.07, 28.67], [-8.23, 2.06, 30.04], [-4.13, 2.07, 7.09], [-6.0, 2.07, 8.38], [-4.13, 8.06, 8.13], [-6.39, 6.2, 8.38], [-4.13, 4.34, 8.13], [-6.19, 0.0, 9.72], [-2.07, 0.0, 9.72], [-4.13, 4.13, 11.13], [-6.2, 6.19, 11.2], [-4.13, 0.0, 11.13], [-6.19, 2.06, 11.2], [-4.13, 2.06, 12.62], [-4.13, 6.19, 12.62], [-6.19, 2.06, 14.08], [-4.13, 0.0, 14.08], [-6.19, 6.19, 14.08], [-4.13, 4.13, 14.08], [-6.19, 0.0, 15.54], [-2.06, 0.0, 15.54], [-4.13, 4.13, 17.0], [-6.19, 6.19, 17.0], [-4.13, 0.0, 17.0], [-6.19, 2.06, 17.0], [-4.13, 2.06, 18.46], [-4.13, 6.19, 18.46], [-2.06, 6.19, 19.92], [-4.13, 0.0, 19.92], [-6.19, 6.19, 19.92], [-4.13, 4.13, 19.92], [-6.19, 0.0, 21.38], [-2.06, 0.0, 21.38], [-4.13, 4.13, 22.84], [-6.19, 6.19, 22.84], [-4.13, 0.0, 22.84], [-2.06, 6.19, 22.84], [-4.13, 2.06, 24.3], [-4.13, 6.19, 24.3], [-2.07, 6.19, 25.75], [-4.12, 0.01, 25.75], [-2.06, 2.07, 25.78], [-4.12, 4.12, 25.73], [-6.17, 0.0, 27.2], [-2.07, 0.02, 27.21], [-4.13, 4.1, 28.6], [-6.16, 6.2, 28.6], [-4.11, 0.08, 28.66], [-2.03, 6.19, 28.64], [-4.05, 6.31, 30.21], [-2.23, 0.7, 56.91], [-0.38, 7.57, 56.89], [-5.74, 6.74, 54.82], [-2.84, 5.32, 54.94], [-1.92, 7.51, 54.86], [-4.38, 0.29, 54.19], [-7.98, 7.05, 53.58], [-5.08, 3.9, 52.61], [-4.14, 6.38, 52.66], [-1.83, 7.81, 52.32], [-6.24, 7.35, 51.4], [-3.1, 4.26, 51.46], [-7.83, 4.2, 50.7], [-5.31, 5.13, 50.29], [-4.2, 7.46, 50.2], [-0.73, 5.44, 49.07], [-5.2, 2.82, 48.86], [-1.66, 1.92, 48.83], [-7.91, 0.76, 48.72], [-7.79, 3.32, 48.1], [-6.57, 5.72, 47.99], [-4.12, 4.72, 47.96], [-4.44, 8.17, 46.55], [-2.0, 7.17, 46.52], [-0.77, 1.32, 46.41], [-0.65, 3.88, 45.78], [-6.9, 2.72, 45.67], [-3.36, 1.82, 45.64], [-7.83, 7.46, 45.43], [-4.34, 5.32, 44.28], [-3.3, 7.74, 44.22], [-0.77, 0.46, 43.81], [-5.49, 0.42, 43.1], [-2.38, 5.56, 43.04], [-7.1, 5.53, 42.34], [-4.58, 6.5, 41.93], [-3.54, 0.66, 41.86], [-0.04, 6.79, 40.71], [-4.51, 4.16, 40.5], [-0.97, 3.27, 40.47], [-7.22, 2.11, 40.36], [-7.1, 4.66, 39.74], [-5.87, 7.07, 39.63], [-3.43, 6.07, 39.6], [-3.75, 1.26, 38.19], [-1.31, 0.26, 38.16], [-0.08, 2.66, 38.05], [-8.22, 5.22, 37.42], [-6.21, 4.06, 37.31], [-2.67, 3.17, 37.28], [-7.14, 0.54, 37.07], [-3.8, 6.78, 36.18], [-2.6, 0.8, 35.85], [-0.07, 1.71, 35.4], [-4.7, 1.76, 34.53], [-1.85, 6.71, 34.93], [-6.67, 7.08, 33.97], [-3.99, 7.61, 33.66], [-2.69, 1.69, 33.36], [-0.06, 8.12, 31.11], [-5.37, 5.17, 33.67], [-6.37, 6.07, 31.5], [-4.94, 8.23, 31.16], [-2.47, 6.5, 31.88], [-8.18, 4.18, 31.24], [-4.53, 4.14, 31.0]], "relaxed_positions_A": [[-8.26, 6.2, 7.09], [-1.87, 6.2, 8.38], [-0.0, 3.93, 8.13], [-2.26, 2.07, 8.38], [-0.0, 0.21, 8.13], [-2.07, 4.13, 9.72], [-6.19, 4.13, 9.72], [-8.26, 0.0, 11.13], [-2.07, 2.06, 11.2], [-8.26, 4.13, 11.13], [-2.06, 6.19, 11.2], [-8.26, 6.19, 12.62], [-8.26, 2.06, 12.62], [-2.06, 6.19, 14.08], [0.0, 4.13, 14.08], [-2.06, 2.06, 14.08], [0.0, 0.0, 14.08], [-2.06, 4.13, 15.54], [-6.19, 4.13, 15.54], [0.0, 0.0, 17.0], [-2.06, 2.06, 17.0], [0.0, 4.13, 17.0], [-2.06, 6.19, 17.0], [0.0, 6.19, 18.46], [0.0, 2.06, 18.46], [-6.19, 2.06, 19.92], [0.0, 4.13, 19.92], [-2.06, 2.06, 19.92], [0.0, 0.0, 19.92], [-2.06, 4.13, 21.38], [-6.19, 4.13, 21.38], [0.0, 0.0, 22.84], [-2.06, 2.06, 22.84], [0.0, 4.13, 22.84], [-6.19, 2.06, 22.84], [0.0, 6.19, 24.3], [0.0, 2.06, 24.3], [-6.2, 2.07, 25.75], [-0.0, 4.13, 25.78], [-6.19, 6.2, 25.74], [-0.0, 8.26, 25.78], [-2.08, 4.12, 27.22], [-6.18, 4.14, 27.21], [-0.02, -0.04, 28.75], [-2.07, 2.08, 28.71], [-8.24, 4.19, 28.78], [-6.21, 2.08, 28.67], [-8.26, 2.04, 30.07], [-4.13, 2.07, 7.09], [-6.0, 2.07, 8.38], [-4.13, 8.06, 8.13], [-6.39, 6.2, 8.38], [-4.13, 4.34, 8.13], [-6.19, 0.0, 9.72], [-2.07, 0.0, 9.72], [-4.13, 4.13, 11.13], [-6.2, 6.19, 11.2], [-4.13, 0.0, 11.13], [-6.19, 2.06, 11.2], [-4.13, 2.06, 12.62], [-4.13, 6.19, 12.62], [-6.19, 2.06, 14.08], [-4.13, 0.0, 14.08], [-6.19, 6.19, 14.08], [-4.13, 4.13, 14.08], [-6.19, 0.0, 15.54], [-2.06, 0.0, 15.54], [-4.13, 4.13, 17.0], [-6.19, 6.19, 17.0], [-4.13, 0.0, 17.0], [-6.19, 2.06, 17.0], [-4.13, 2.06, 18.46], [-4.13, 6.19, 18.46], [-2.06, 6.19, 19.92], [-4.13, 0.0, 19.92], [-6.19, 6.19, 19.92], [-4.13, 4.13, 19.92], [-6.19, 0.0, 21.38], [-2.06, 0.0, 21.38], [-4.13, 4.13, 22.84], [-6.19, 6.19, 22.84], [-4.13, 0.0, 22.84], [-2.06, 6.19, 22.84], [-4.13, 2.06, 24.3], [-4.13, 6.19, 24.3], [-2.07, 6.19, 25.75], [-4.13, 0.01, 25.76], [-2.06, 2.07, 25.77], [-4.12, 4.13, 25.74], [-6.17, 0.01, 27.22], [-2.09, 0.02, 27.22], [-4.15, 4.05, 28.65], [-6.14, 6.21, 28.63], [-4.11, 0.12, 28.7], [-2.05, 6.19, 28.65], [-4.04, 6.35, 30.21], [-2.25, 0.68, 56.94], [-0.4, 7.55, 56.93], [-5.76, 6.71, 54.85], [-2.86, 5.29, 54.98], [-1.94, 7.48, 54.9], [-4.4, 0.27, 54.23], [-8.0, 7.03, 53.62], [-5.11, 3.87, 52.64], [-4.16, 6.36, 52.7], [-1.86, 7.79, 52.36], [-6.26, 7.33, 51.43], [-3.12, 4.23, 51.5], [-7.85, 4.18, 50.74], [-5.33, 5.1, 50.33], [-4.22, 7.44, 50.24], [-0.75, 5.42, 49.11], [-5.23, 2.79, 48.9], [-1.69, 1.9, 48.87], [-7.94, 0.74, 48.76], [-7.81, 3.3, 48.13], [-6.59, 5.7, 48.02], [-4.14, 4.7, 47.99], [-4.46, 8.15, 46.58], [-2.02, 7.15, 46.56], [-0.8, 1.29, 46.44], [-0.67, 3.85, 45.82], [-6.92, 2.69, 45.71], [-3.38, 1.8, 45.68], [-7.85, 7.43, 45.47], [-4.36, 5.29, 44.32], [-3.32, 7.72, 44.25], [-0.79, 0.43, 43.84], [-5.51, 0.4, 43.14], [-2.4, 5.54, 43.08], [-7.13, 5.5, 42.37], [-4.6, 6.47, 41.96], [-3.56, 0.64, 41.9], [-0.06, 6.76, 40.75], [-4.53, 4.13, 40.54], [-0.99, 3.24, 40.51], [-7.24, 2.08, 40.4], [-7.12, 4.64, 39.77], [-5.89, 7.04, 39.66], [-3.45, 6.04, 39.63], [-3.77, 1.23, 38.23], [-1.33, 0.23, 38.2], [-0.1, 2.64, 38.08], [-8.24, 5.2, 37.46], [-6.23, 4.04, 37.35], [-2.69, 3.14, 37.32], [-7.16, 0.52, 37.11], [-3.78, 6.75, 36.25], [-2.63, 0.77, 35.9], [-0.09, 1.7, 35.44], [-4.72, 1.71, 34.54], [-1.86, 6.65, 34.96], [-6.66, 7.02, 34.07], [-3.99, 7.57, 33.72], [-2.69, 1.63, 33.41], [-0.06, 8.15, 31.22], [-5.35, 5.11, 33.78], [-6.3, 6.02, 31.61], [-4.99, 8.23, 31.23], [-2.43, 6.53, 31.87], [-8.06, 4.11, 31.28], [-4.43, 4.18, 31.07]], "largest_force_eV_per_A": 0.061}, "notes_on_the_results": {"warnings": ["The slab of TiCoSb carries a field, by which its levels are put 0.19 eV higher at the interface than in its middle. The values are less sure for that.", "Alone, the slab of TiCoSb has states deep in its gap, as a face that isn't fully reconstructed does. Its bare levels, the dipole and the work may therefore be far from a real surface's, and so may the line-up where the crystals hardly bond.", "The slab of Nb₂Se₉ carries a field, by which its levels are put 0.42 eV lower at the interface than in its middle. The values are less sure for that.", "Alone, the slab of Nb₂Se₉ has states deep in its gap, as a face that isn't fully reconstructed does. Its bare levels, the dipole and the work may therefore be far from a real surface's, and so may the line-up where the crystals hardly bond.", "The joined cell has next to no gap in r²SCAN, so the offsets depend on how the states there are filled.", "The joined cell has rearranged, moving an atom of Se in Nb₂Se₉ by 3.3 Å, and another search could end elsewhere.", "The crystals have begun to react or mix, and the values include that. These atoms have lost at least half of their shortest bonds to their own crystal, and are bonded to the other: 1 Se of Nb₂Se₉ (from Se to Co)."]}, "run_times": ["structure search with the learned potential PET-MAD and D3 (162 atoms): 449 s on 16 vCPUs (AMD EPYC).", "r²SCAN+rVV10 potentials and edges of a bulk crystal in our DFT code, 2 runs (3 to 22 atoms): 10 to 24 s each on 16 vCPUs (AMD EPYC, Intel Xeon).", "HSE06 band edges of a bulk crystal in our DFT code (3 atoms): 9 s on 16 vCPUs (AMD EPYC).", "HSE06 band edges of a bulk crystal in our DFT code (22 atoms): 25 s on 60 vCPUs (AMD EPYC).", "r²SCAN+rVV10 relaxation of a slab in our DFT code, 3 runs (66 to 162 atoms): 90 to 890 s each on 16 vCPUs (AMD EPYC).", "r²SCAN+rVV10 single point of a slab in our DFT code (162 atoms): 805 s on 60 vCPUs (AMD EPYC).", "r²SCAN+rVV10 single point of a slab in our DFT code, 2 runs (66 to 96 atoms): 212 to 232 s each on 16 vCPUs (Intel Xeon)."]}